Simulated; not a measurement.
{"formula": "Na8As2Po", "space_group": "Immm", "property": "Bader charges", "method": {"name": "r²SCAN+rVV10, with Bader's analysis of the density", "program": "our DFT code", "known_error": "In our tests on over 100 crystals, our DFT code's and VASP's mean charges of an element differed by 0.01 e in the median, and by about 0.3 e at most, in perchlorates, where our DFT code's match a calculation with all the electrons."}, "notes": ["A Bader charge is not an oxidation state: in a salt it's usually smaller, and in an alloy it also counts how the atoms share the space.", "Our own script averages the atoms' charges, and gives any maximum of the density on a bond between two like atoms of a non-metal or metalloid to those atoms.", "The values leave out spin–orbit coupling.", "The remaining notes are on the crystal's structure and ground state.", "Nearly all the compounds of Po from which the hull is built are copies of like elements' compounds, so a missing competing phase is likelier than usual."], "caution": "The crystal's structure or ground state is in some doubt; see the notes after the results.", "values": {"mean_charges_e": {"Na": 0.78, "As": -2.28, "Po": -1.71}, "mean_basin_volumes_Å3": {"Na": 11.0, "As": 59.8, "Po": 67.2}}, "structure": {"cell": {"a": 4.923, "b": 7.455, "c": 14.964}, "sites": [["Na", "4g", 0, 0.3047, 0], ["Na", "4i", 0, 0, 0.1693], ["Na", "8l", 0, 0.2215, 0.3357], ["As", "4j", 0.5, 0, 0.3192], ["Po", "2b", 0, 0.5, 0.5]], "relaxed_in": "r²SCAN+rVV10", "starting_structure": "a guess, made by putting other elements into another crystal's structure, with its cell estimated from like compounds, by learned potentials and a fit to DFT's volumes"}, "ground_state": {"method": "r²SCAN+rVV10", "program": "our DFT code", "energy_above_hull_meV_per_atom": 17, "magnetic_order": "none"}, "notes_on_the_results": {"notes": ["The remaining notes are on the crystal's structure and ground state.", "Spin–orbit coupling narrows the gap in r²SCAN+rVV10 little, if at all. In our tests on such compounds of Pb, Bi or Po, that gap was typically 20 to 30% narrower than HSE06's, which may itself be too wide."]}, "run_times": {"this_property": ["Our DFT code, r²SCAN+rVV10 single point with Bader charges (11 atoms, 135 k-points): 49 s on 4 vCPUs (Intel Xeon)."]}}